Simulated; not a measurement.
{"material": "P4₂/nmc HfO₂(100) on R-3 ZnTiO₃(10-14)", "family": "junctions of semiconductors and insulators", "design": {"substrate": "ZnTiO3", "film": "HfO2 P4_2/nmc", "fit": 1}, "method": "One abrupt interface between two stoichiometric slabs in vacuum, at 0 K, with the film strained to the substrate. Indices are on the axes of each space group's standard setting. Each crystal was relaxed beforehand in r²SCAN+rVV10 in VASP. The learned potential PET-MAD ranked its faces and endings, and with D3 chose the arrangement, and but for magnetic metals and some other magnets set the film's thinning and inner displacements and each slab's far face, which DFT holds as they are. r²SCAN+rVV10 in our DFT code (PAW, 480 eV, dipole correction) relaxed up to 6 Å on each side of the interface, and the same atoms of each slab alone, for up to three pairs of endings. The values are those of the pair with the highest work of separation less the cost of its two cuts, which is the potential's less what the bare slabs gain in DFT. Band edges are those of the unstrained bulk crystals in HSE06, plus any spin–orbit shift from r²SCAN in VASP, lined up by the atoms' potentials in each slab's middle, and followed to the interface along any field there.", "check_against_measurements": {"summary": "The valence offsets were compared with published measurements on 103 pairs, whatever face was measured, and the conduction offsets on 40, many of them derived from measured gaps. They were 0.91 and 0.93 eV off (root mean square). Half of the valence offsets were within 0.38 eV, but 19 missed by over 1 eV, and the worst by 3.9 eV. Sorted afterwards, those with a face that is said to be made neutral by a partly filled plane, or with a warning of a field, did no better than predicting no change, and those with a gap of over 6 eV were about 1.2 eV off. The work and the dipole are unchecked. About a fifth of the library was added after this comparison: most of its magnets, ordered alloys and semimetals, every crystal of over 24 atoms, and those with Pr, Nd or a noble gas.", "properties": {"valence offset": {"bar": "missed, with a mean error in a change of 0.92 eV, against a bar of 0.35 and 1.76 for predicting no change", "least_change_taken_as_resolved": "0.95 eV"}, "conduction offset": {"bar": "missed, with a mean error in a change of 0.70 eV, against a bar of 0.35 and 1.42 for predicting no change", "least_change_taken_as_resolved": "0.95 eV"}}}, "known_limit": "Our DFT code often warns that a k-mesh, which is shifted off Γ, lacks the crystal's symmetry. For 107 bulk crystals with that warning, the HSE06 gaps were within 0.1 eV of VASP's. Its effect on the slabs is untested.", "warnings": ["Nothing tests how far the two crystals would react in time, or whether this interface could be grown. Other faces, endings or oxygen contents can give very different values."], "caution": "Some of these results are doubtful; see the notes after them.", "substrate": {"formula": "ZnTiO3", "space_group": "R-3", "lattice_lengths_A": [5.069, 5.069, 13.822], "face": "(10-14)", "cells_in_the_ending": 1, "outer_planes_before_relaxing": "O, O₂ at 0.7 Å, ZnTi at 1.1 Å, ZnTi at 1.5 Å (the cut goes through a plane of O₂, and leaves it partly filled, with O)", "on_the_relaxed_bare_face": "each element's outermost atom lies at a depth of 0.0 Å for O, 1.0 Å for Ti and 1.1 Å for Zn", "hse06_gap_eV": 4.76, "r2scan_rvv10_gap_without_spin_orbit_coupling_eV": 3.45, "spin_orbit_coupling_included": true, "bare_ionisation_energy_eV": 8.35, "bare_electron_affinity_eV": 3.59}, "film": {"formula": "HfO2", "space_group": "P4_2/nmc", "lattice_lengths_A": [3.564, 3.564, 5.152], "face": "(100)", "cells_in_the_ending": 1, "outer_planes_before_relaxing": "HfO₂, HfO₂ at 1.8 Å", "on_the_relaxed_bare_face": "each element's outermost atom lies at a depth of 0.0 Å for O and 0.3 Å for Hf", "note": "The lattice lengths are the unstrained crystal's, and the bare levels the strained film's.", "hse06_gap_eV": 6.3, "r2scan_rvv10_gap_without_spin_orbit_coupling_eV": 5.16, "spin_orbit_coupling_included": true, "bare_ionisation_energy_eV": 6.79, "bare_electron_affinity_eV": 0.49}, "fit": "2 cells of HfO₂(100) on 1 of ZnTiO₃(10-14), with [001] along [1-210], in 37.8 Å² and 136 atoms; the film is strained by +4.5% and −1.6% in the plane and −2.0% along its normal", "values": {"valence_offset_eV": 0.39, "conduction_offset_eV": 1.93, "work_of_separation_J_per_m2": 2.07, "shortest_distance_across_A": 1.88, "interface_dipole_eV": -1.17, "alignment": "staggered (type II), with the lower conduction edge in ZnTiO₃ and the higher valence edge in HfO₂"}, "standard_errors": {}, "definitions": {"valence_offset_eV": "The film's valence edge less the substrate's.", "conduction_offset_eV": "The film's conduction edge less the substrate's.", "work_of_separation_J_per_m2": "The energy to part the interface into two relaxed slabs, with the film still strained.", "shortest_distance_across_A": "The shortest distance between an atom of the substrate and one of the film.", "interface_dipole_eV": "How far joining raises the film's levels against the substrate's, from where a common vacuum level puts them."}, "search": ["the learned potential PET-MAD, with D3's dispersion, relaxed 32 placings, and has a work of separation of 2.10 J/m² for this one", "ZnTiO₃ ends, before relaxing and in one cell of its face, in O, O₂ at 0.7 Å, ZnTi at 1.1 Å, ZnTi at 1.5 Å (the cut goes through a plane of O₂, and leaves it partly filled, with O)", "HfO₂ ends, before relaxing and in one cell of its face, in HfO₂, HfO₂ at 1.8 Å"], "other_endings": [], "bonding": "shortest distance across 1.88 Å (O–Ti, the film's atom first); contacts within 1.17 times their covalent radii and 0.7 Å of both atoms' shortest: O–Ti 2.6 per nm² at 1.88 Å, Hf–O 5.3 per nm² at 1.99–2.11 Å, O–Zn 2.6 per nm² at 2.09 Å", "structure": {"cell_A": [[5.069, 0.0, 0.0], [0.0, 7.449, 0.0], [0.0, 0.0, 51.2]], "symbols": "O O O Ti Zn Zn Ti O O O O O O Ti Zn Zn Ti O O O O O O Ti Zn Zn Ti O O O O O O Ti Zn Zn Ti O O O O O O Ti Zn Zn Ti O O O O O O Ti Zn Zn Ti O O O O O O Ti Zn Zn Ti O O O Hf O O Hf O O Hf O O Hf O O Hf O O Hf O O Hf O O Hf O O Hf O O Hf O O Hf O O Hf O O Hf O O Hf O O Hf O O Hf O O Hf O O Hf O O Hf O O Hf O O Hf O O Hf O O", "substrate_atoms": 70, "positions_from_the_learned_potential_A": [[3.49, 0.07, 6.77], [4.36, 4.83, 7.46], [0.75, 1.16, 7.46], [4.82, 6.61, 7.73], [4.94, 2.86, 7.93], [2.59, 4.57, 8.31], [2.38, 0.66, 8.07], [1.58, 6.26, 8.28], [3.1, 2.45, 8.46], [3.99, 7.14, 9.26], [0.97, 3.59, 9.43], [1.78, 0.89, 10.13], [3.35, 4.52, 10.24], [2.49, 2.58, 10.44], [2.51, 6.35, 10.55], [5.03, 0.45, 10.82], [5.05, 4.13, 10.93], [4.19, 2.24, 11.15], [0.7, 5.84, 11.23], [1.53, 3.18, 11.94], [3.52, 7.0, 12.14], [4.37, 4.36, 12.86], [0.85, 0.5, 12.89], [0.0, 6.08, 13.17], [0.0, 2.29, 13.24], [2.53, 3.91, 13.56], [2.53, 0.12, 13.63], [1.68, 5.7, 13.91], [3.23, 1.84, 13.95], [4.09, 6.65, 14.66], [0.98, 3.0, 14.86], [1.83, 0.36, 15.58], [3.39, 3.95, 15.61], [2.53, 2.08, 15.89], [2.53, 5.74, 15.96], [-0.0, 7.36, 16.28], [0.0, 3.57, 16.35], [4.22, 1.7, 16.63], [0.7, 5.29, 16.66], [1.55, 2.65, 17.38], [3.52, 6.45, 17.57], [4.37, 3.81, 18.29], [0.85, 7.4, 18.32], [-0.0, 5.53, 18.6], [0.0, 1.74, 18.68], [2.53, 3.36, 18.99], [2.53, 7.02, 19.07], [1.68, 5.15, 19.34], [3.23, 1.29, 19.38], [4.06, 6.09, 20.08], [1.02, 2.42, 20.32], [1.83, 7.27, 21.05], [3.4, 3.43, 21.04], [2.52, 1.52, 21.35], [2.61, 5.26, 21.49], [5.05, 6.79, 21.62], [5.04, 3.04, 21.74], [4.28, 1.15, 21.96], [0.76, 4.74, 22.02], [1.7, 2.07, 22.93], [3.65, 6.02, 23.01], [4.47, 3.19, 23.64], [1.04, 6.84, 23.96], [0.15, 4.99, 23.88], [0.11, 1.14, 23.82], [2.71, 2.86, 24.62], [2.65, 6.42, 24.8], [1.68, 4.56, 24.78], [3.7, 0.68, 24.94], [4.04, 5.13, 25.31], [4.4, 0.82, 44.15], [0.4, 2.68, 44.43], [3.08, 2.6, 44.41], [1.82, 2.66, 42.86], [0.68, 0.82, 42.64], [3.16, 0.74, 42.62], [4.15, 0.9, 40.77], [5.04, 2.71, 40.75], [2.53, 2.56, 40.9], [1.52, 2.67, 39.1], [0.54, 0.81, 39.11], [3.04, 0.8, 39.1], [4.1, 0.8, 37.36], [0.02, 2.66, 37.36], [2.58, 2.66, 37.36], [1.52, 2.67, 35.61], [0.54, 0.81, 35.61], [3.04, 0.8, 35.61], [4.1, 0.8, 33.86], [0.02, 2.66, 33.86], [2.58, 2.66, 33.86], [1.52, 2.67, 32.12], [0.54, 0.81, 32.12], [3.04, 0.8, 32.12], [4.16, 0.74, 30.41], [4.98, 2.63, 30.55], [2.5, 2.78, 30.32], [1.74, 2.6, 28.41], [0.6, 0.85, 28.72], [3.08, 0.87, 28.63], [4.2, 0.76, 26.99], [0.32, 2.5, 26.82], [2.93, 2.7, 26.7], [4.4, 4.54, 44.15], [0.4, 6.41, 44.43], [3.08, 6.32, 44.41], [1.82, 6.39, 42.86], [0.68, 4.55, 42.64], [3.16, 4.47, 42.62], [4.15, 4.62, 40.77], [5.04, 6.44, 40.75], [2.53, 6.29, 40.9], [1.52, 6.39, 39.1], [0.54, 4.53, 39.11], [3.04, 4.53, 39.1], [4.1, 4.53, 37.36], [0.02, 6.39, 37.36], [2.58, 6.38, 37.36], [1.52, 6.39, 35.61], [0.54, 4.53, 35.61], [3.04, 4.53, 35.61], [4.1, 4.53, 33.86], [0.02, 6.39, 33.86], [2.58, 6.38, 33.86], [1.52, 6.39, 32.12], [0.54, 4.53, 32.12], [3.04, 4.53, 32.12], [4.1, 4.46, 30.4], [0.06, 6.34, 30.34], [2.6, 6.43, 30.37], [1.55, 6.4, 28.56], [0.64, 4.38, 28.68], [3.08, 4.6, 28.54], [4.38, 4.29, 27.08], [4.97, 6.35, 27.29], [2.42, 6.8, 26.65]], "relaxed_positions_A": [[3.49, 0.07, 6.77], [4.36, 4.83, 7.46], [0.75, 1.16, 7.46], [4.82, 6.61, 7.73], [4.94, 2.86, 7.93], [2.59, 4.57, 8.31], [2.38, 0.66, 8.07], [1.58, 6.26, 8.28], [3.1, 2.45, 8.46], [3.99, 7.14, 9.26], [0.97, 3.59, 9.43], [1.78, 0.89, 10.13], [3.35, 4.52, 10.24], [2.49, 2.58, 10.44], [2.51, 6.35, 10.55], [5.03, 0.45, 10.82], [5.05, 4.13, 10.93], [4.19, 2.24, 11.15], [0.7, 5.84, 11.23], [1.53, 3.18, 11.94], [3.52, 7.0, 12.14], [4.37, 4.36, 12.86], [0.85, 0.5, 12.89], [0.0, 6.08, 13.17], [0.0, 2.29, 13.24], [2.53, 3.91, 13.56], [2.53, 0.12, 13.63], [1.68, 5.7, 13.91], [3.23, 1.84, 13.95], [4.09, 6.65, 14.66], [0.98, 3.0, 14.86], [1.83, 0.36, 15.58], [3.39, 3.95, 15.61], [2.53, 2.08, 15.89], [2.53, 5.74, 15.96], [0.0, 7.36, 16.28], [0.0, 3.57, 16.35], [4.22, 1.7, 16.63], [0.7, 5.29, 16.66], [1.55, 2.65, 17.38], [3.52, 6.45, 17.57], [4.37, 3.81, 18.29], [0.85, 7.4, 18.32], [0.0, 5.53, 18.6], [0.0, 1.74, 18.68], [2.53, 3.36, 18.99], [2.53, 7.02, 19.07], [1.68, 5.15, 19.34], [3.23, 1.29, 19.38], [4.06, 6.09, 20.07], [1.02, 2.42, 20.32], [1.83, 7.27, 21.04], [3.4, 3.43, 21.04], [2.52, 1.52, 21.36], [2.61, 5.26, 21.5], [5.04, 6.79, 21.62], [5.03, 3.05, 21.75], [4.28, 1.16, 21.96], [0.76, 4.74, 22.02], [1.7, 2.06, 22.93], [3.66, 6.02, 23.02], [4.47, 3.2, 23.64], [1.04, 6.84, 23.96], [0.15, 5.01, 23.89], [0.11, 1.15, 23.83], [2.71, 2.85, 24.63], [2.65, 6.43, 24.81], [1.68, 4.56, 24.78], [3.7, 0.67, 24.95], [4.05, 5.13, 25.31], [4.39, 0.81, 44.15], [0.4, 2.68, 44.43], [3.08, 2.6, 44.41], [1.81, 2.66, 42.86], [0.67, 0.82, 42.64], [3.16, 0.74, 42.62], [4.14, 0.9, 40.77], [5.03, 2.71, 40.75], [2.52, 2.56, 40.9], [1.52, 2.67, 39.1], [0.53, 0.8, 39.11], [3.04, 0.8, 39.1], [4.1, 0.8, 37.36], [0.01, 2.66, 37.36], [2.58, 2.66, 37.36], [1.52, 2.67, 35.61], [0.53, 0.8, 35.61], [3.04, 0.8, 35.61], [4.1, 0.8, 33.86], [0.01, 2.66, 33.86], [2.58, 2.66, 33.86], [1.52, 2.67, 32.12], [0.53, 0.8, 32.12], [3.04, 0.8, 32.12], [4.15, 0.75, 30.42], [4.99, 2.64, 30.53], [2.51, 2.77, 30.32], [1.73, 2.59, 28.42], [0.6, 0.85, 28.72], [3.07, 0.87, 28.63], [4.2, 0.76, 27.0], [0.31, 2.51, 26.83], [2.92, 2.71, 26.7], [4.39, 4.54, 44.15], [0.4, 6.41, 44.43], [3.08, 6.32, 44.41], [1.81, 6.39, 42.86], [0.67, 4.54, 42.64], [3.16, 4.47, 42.62], [4.14, 4.62, 40.77], [5.03, 6.44, 40.75], [2.52, 6.29, 40.9], [1.52, 6.39, 39.1], [0.53, 4.53, 39.11], [3.04, 4.53, 39.1], [4.1, 4.53, 37.36], [0.01, 6.39, 37.36], [2.58, 6.38, 37.36], [1.52, 6.39, 35.61], [0.53, 4.53, 35.61], [3.04, 4.53, 35.61], [4.1, 4.53, 33.86], [0.01, 6.39, 33.86], [2.58, 6.38, 33.86], [1.52, 6.39, 32.12], [0.53, 4.53, 32.12], [3.04, 4.53, 32.12], [4.1, 4.46, 30.41], [0.05, 6.35, 30.34], [2.6, 6.43, 30.37], [1.55, 6.39, 28.57], [0.63, 4.38, 28.68], [3.07, 4.61, 28.55], [4.37, 4.3, 27.09], [4.97, 6.35, 27.3], [2.41, 6.79, 26.64]], "largest_force_eV_per_A": 0.04}, "notes_on_the_results": {"warnings": ["ZnTiO₃'s bare levels, and so the dipole, are those of its partly filled plane, and may be far from a real surface's. So may the line-up, where the crystals hardly bond."]}, "run_times": ["structure search with the learned potential PET-MAD and D3 (136 atoms): 431 s on 16 vCPUs (AMD EPYC).", "r²SCAN+rVV10 potentials and edges of a bulk crystal in our DFT code, 2 runs (6 to 10 atoms): 4 to 10 s each on 16 vCPUs (AMD EPYC).", "HSE06 band edges of a bulk crystal in our DFT code, 2 runs (6 to 10 atoms): 7 to 10 s each on 16 vCPUs (AMD EPYC).", "r²SCAN+rVV10 relaxation of a slab in our DFT code, 3 runs (66 to 136 atoms): 69 to 472 s each on 16 vCPUs (Intel Xeon).", "r²SCAN+rVV10 single point of a slab in our DFT code, 3 runs (66 to 136 atoms): 39 to 331 s each on 16 vCPUs (Intel Xeon)."]}